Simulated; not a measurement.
{"material": "Pm-3m SrTiO₃(110) on F-43m ZnS(110)", "family": "junctions of semiconductors and insulators", "design": {"substrate": "ZnS", "film": "SrTiO3", "fit": 1}, "method": "One abrupt interface between two stoichiometric slabs in vacuum, at 0 K, with the film strained to the substrate. Each crystal was relaxed beforehand in r²SCAN+rVV10 in VASP. The learned potential PET-MAD ranked its faces and endings, and with D3 chose the arrangement, and but for a ferromagnet set the film's thinning and inner displacements and each slab's far face, which DFT holds as they are. r²SCAN+rVV10 in our DFT code (PAW, 480 eV, dipole correction) relaxed up to 6 Å on each side of the interface, and the same atoms of each slab alone, for up to three pairs of endings. The values are those of the pair with the highest work of separation less what its two cuts cost in the potential. Band edges are those of the unstrained bulk crystals in HSE06, plus any spin–orbit shift from r²SCAN in VASP, lined up by the atoms' potentials in each slab's middle, and followed to the interface along any field there.", "check_against_measurements": {"summary": "The valence offsets were compared with published measurements on 103 pairs, whatever face was measured, and the conduction offsets on 40, many of them derived from measured gaps. They were 0.91 and 0.93 eV off (root mean square). Half of the valence offsets were within 0.38 eV, but 19 missed by over 1 eV, and the worst by 3.9 eV. Sorted afterwards, those with a face that is said to be made neutral by a partly filled plane, or with a warning of a field, did no better than predicting no change, and those with a gap of over 6 eV were about 1.2 eV off. The work and the dipole are unchecked. About a fifth of the library was added after this comparison: most of its magnets, ordered alloys and semimetals, every crystal of over 24 atoms, and those with Pr, Nd or a noble gas.", "properties": {"valence offset": {"bar": "missed, with a mean error in a change of 0.92 eV, against a bar of 0.35 and 1.76 for predicting no change", "least_change_taken_as_resolved": "0.95 eV"}, "conduction offset": {"bar": "missed, with a mean error in a change of 0.70 eV, against a bar of 0.35 and 1.42 for predicting no change", "least_change_taken_as_resolved": "0.95 eV"}}}, "known_limit": "An outer plane is only partly filled on SrTiO₃(110) (which keeps O of a plane of O₂). Such a face's bare levels may be far from a real surface's, and so may the line-up where the crystals hardly bond. The comparison with measurements didn't count these among its partly filled polar planes. Our DFT code often warns that a k-mesh, which is shifted off Γ, lacks the crystal's symmetry. For 107 bulk crystals with that warning, the HSE06 gaps were within 0.1 eV of VASP's. Its effect on the slabs is untested.", "warnings": ["Nothing tests whether the two crystals would react, or whether this interface could be grown. Other faces, endings or oxygen contents can give very different values."], "substrate": {"formula": "ZnS", "space_group": "F-43m", "lattice_lengths_A": [5.37, 5.37, 5.37], "face": "(110)", "cells_in_the_ending": 1, "outer_planes_before_relaxing": "ZnS, ZnS at 1.9 Å", "hse06_gap_eV": 3.4, "spin_orbit_coupling_included": true, "bare_ionisation_energy_eV": 6.79, "bare_electron_affinity_eV": 3.39}, "film": {"formula": "SrTiO3", "space_group": "Pm-3m", "lattice_lengths_A": [3.902, 3.902, 3.902], "face": "(110)", "cells_in_the_ending": 1, "outer_planes_before_relaxing": "O, SrTiO at 1.4 Å, O₂ at 2.8 Å", "hse06_gap_eV": 3.34, "spin_orbit_coupling_included": true, "bare_ionisation_energy_eV": 7.45, "bare_electron_affinity_eV": 4.11}, "fit": "1 cell of SrTiO₃(110) on 1 of ZnS(110), with [001] along [1-10], in 20.4 Å² and 55 atoms; the film is strained by −2.7% and −2.7% in the plane and +1.8% along its normal", "values": {"valence_offset_eV": -1.91, "conduction_offset_eV": -1.97, "work_of_separation_J_per_m2": 1.06, "shortest_distance_across_A": 2.02, "interface_dipole_eV": -1.25, "alignment": "staggered (type II), with the lower conduction edge in SrTiO₃ and the higher valence edge in ZnS"}, "standard_errors": {}, "definitions": {"valence_offset_eV": "The film's valence edge less the substrate's.", "conduction_offset_eV": "The film's conduction edge less the substrate's.", "work_of_separation_J_per_m2": "The energy to part the interface into two relaxed slabs, with the film still strained.", "shortest_distance_across_A": "The shortest distance between an atom of the substrate and one of the film.", "interface_dipole_eV": "How far joining raises the film's levels against the substrate's, from where a common vacuum level puts them."}, "search": ["the learned potential PET-MAD, with D3's dispersion, relaxed 32 placings, and has a work of separation of 1.09 J/m² for this one", "ZnS ends, before relaxing and in one cell of its face, in ZnS, ZnS at 1.9 Å", "SrTiO₃ ends, before relaxing and in one cell of its face, in O, SrTiO at 1.4 Å, O₂ at 2.8 Å"], "other_endings": [], "bonding": "shortest distance across 2.02 Å (O–Zn, the film's atom first); contacts within 1.17 times their covalent radii and 0.7 Å of both atoms' shortest: O–Zn 4.9 per nm² at 2.02 Å, Sr–S 4.9 per nm² at 2.99 Å", "structure": {"cell_A": [[3.798, 0.0, 0.0], [0.0, 5.37, 0.0], [0.0, 0.0, 51.2]], "symbols": "Zn S Zn S Zn S Zn S Zn S Zn S Zn S Zn S Zn S Zn S O Sr Ti O O O Sr Ti O O O Sr Ti O O O Sr Ti O O O Sr Ti O O O Sr Ti O O O Sr Ti O O", "substrate_atoms": 20, "positions_from_the_learned_potential_A": [[1.9, 3.07, 7.19], [3.8, 4.12, 6.62], [0.0, 5.37, 8.56], [1.9, 1.34, 8.66], [1.9, 2.7, 10.57], [0.0, 4.05, 10.52], [3.8, 5.37, 12.44], [1.9, 1.34, 12.44], [1.9, 2.69, 14.34], [3.8, 4.03, 14.34], [0.0, 0.0, 16.24], [1.9, 1.34, 16.24], [1.9, 2.69, 18.14], [0.0, 4.03, 18.14], [3.8, 0.0, 20.04], [1.9, 1.34, 20.02], [1.9, 2.66, 21.95], [0.0, 4.01, 21.91], [0.0, 0.05, 23.73], [1.9, 1.4, 23.86], [0.0, 3.94, 44.58], [1.9, 2.86, 43.44], [0.0, 5.36, 43.56], [1.9, 0.43, 43.76], [0.0, 1.7, 42.16], [0.0, 4.42, 42.0], [1.9, 0.23, 40.65], [0.0, 2.88, 40.71], [1.9, 2.97, 40.7], [0.0, 4.29, 39.29], [0.0, 1.6, 39.29], [1.9, 2.94, 37.88], [0.0, 0.26, 37.88], [1.9, 0.26, 37.88], [0.0, 1.6, 36.48], [0.0, 4.29, 36.48], [1.9, 0.26, 35.08], [0.0, 2.94, 35.08], [1.9, 2.94, 35.08], [0.0, 4.29, 33.67], [0.0, 1.6, 33.67], [1.9, 2.94, 32.27], [0.0, 0.26, 32.27], [1.9, 0.26, 32.27], [0.0, 1.55, 30.76], [0.0, 4.24, 30.94], [1.9, 0.24, 29.59], [0.0, 2.92, 29.42], [1.9, 2.96, 29.49], [0.0, 4.56, 28.3], [0.0, 1.99, 27.78], [1.9, 3.03, 26.38], [0.0, 0.23, 26.85], [1.9, 0.46, 26.83], [0.0, 4.4, 25.47]], "relaxed_positions_A": [[1.9, 3.07, 7.19], [3.8, 4.12, 6.62], [0.0, 5.37, 8.56], [1.9, 1.34, 8.66], [1.9, 2.7, 10.57], [0.0, 4.05, 10.52], [3.8, 5.37, 12.44], [1.9, 1.34, 12.44], [1.9, 2.69, 14.34], [3.8, 4.03, 14.34], [0.0, 0.0, 16.24], [1.9, 1.34, 16.24], [1.9, 2.69, 18.14], [0.0, 4.03, 18.14], [3.8, 0.0, 20.03], [1.9, 1.34, 20.04], [1.9, 2.66, 21.95], [0.0, 4.02, 21.92], [0.0, 0.04, 23.74], [1.9, 1.4, 23.88], [0.0, 3.96, 44.57], [1.9, 2.88, 43.43], [0.0, 5.37, 43.56], [1.9, 0.45, 43.75], [0.0, 1.71, 42.15], [0.0, 4.43, 41.99], [1.9, 0.25, 40.64], [0.0, 2.9, 40.7], [1.9, 2.98, 40.69], [0.0, 4.3, 39.28], [0.0, 1.62, 39.28], [1.9, 2.96, 37.88], [0.0, 0.27, 37.88], [1.9, 0.27, 37.88], [0.0, 1.62, 36.47], [0.0, 4.3, 36.47], [1.9, 0.27, 35.07], [0.0, 2.96, 35.07], [1.9, 2.96, 35.07], [0.0, 4.3, 33.66], [0.0, 1.62, 33.66], [1.9, 2.96, 32.26], [0.0, 0.27, 32.26], [1.9, 0.27, 32.26], [0.0, 1.57, 30.77], [0.0, 4.26, 30.93], [1.9, 0.27, 29.56], [0.0, 2.94, 29.42], [1.9, 2.97, 29.49], [0.0, 4.57, 28.3], [0.0, 2.0, 27.78], [1.9, 3.04, 26.38], [0.0, 0.24, 26.84], [1.9, 0.44, 26.86], [0.0, 4.39, 25.48]], "largest_force_eV_per_A": 0.076}, "notes_on_the_results": {"warnings": ["In the slab of SrTiO₃, the elements' potentials have shifted from the bulk's by amounts that differ by 0.29 eV, and their mean places its edges."]}, "run_times": ["structure search with the learned potential PET-MAD and D3 (55 atoms): 224 s on 16 vCPUs (AMD EPYC).", "r²SCAN+rVV10 potentials and edges of a bulk crystal in our DFT code, 2 runs (2 to 5 atoms): 4 s each on 16 vCPUs (AMD EPYC).", "HSE06 band edges of a bulk crystal in our DFT code, 2 runs (2 to 5 atoms): 5 to 9 s each on 16 vCPUs (Intel Xeon).", "r²SCAN+rVV10 relaxation of a slab in our DFT code, 3 runs (20 to 55 atoms): 14 to 148 s each on 16 vCPUs (AMD EPYC, Intel Xeon).", "r²SCAN+rVV10 single point of a slab in our DFT code, 3 runs (20 to 55 atoms): 14 to 48 s each on 16 vCPUs (AMD EPYC, Intel Xeon)."]}